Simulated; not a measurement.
{"series": "Selective deposition: Ru(EtCp)(NC₄H₄) [(ethylcyclopentadienyl)(pyrrolyl)ruthenium] on a layer of SiMe₃(NMe₂) [(dimethylamino)trimethylsilane] on each surface", "what_changes": "the surface", "about": "These values are gathered from the members' own records, and the series may have further members that aren't given here. A pair of members is compared in the methods that have both. The methods disagree on it if two put it in opposite orders, each by more than any stated margin, and it's otherwise too close to tell if one is within that margin. Signs are counted likewise. A percentage is null where the mean size is within the margin. Agreement between methods doesn't show that they're right.", "quantities": [{"quantity": "the whole precursor's adsorption energy on the full layer, in eV", "methods_and_checks": ["Plane-wave PAW DFT on slabs in the DFT code. Learned potentials proposed the structures, r²SCAN+rVV10 converged them, and any other method is a single point on those. Energies have no zero-point terms. Each member has the fastest of its searched reactions, by transition-state theory at 250 °C and 10 Pa, so the sort can change along the series. A product can fall back until its by-product leaves, or until a further step uses it up, which is assumed to take a second. An H atom that splits off an arriving molecule on a metal is assumed not to return. The layer is one packing in a small periodic cell, on an ideal slab, and a missing molecule repeats in every cell. A real layer has a range of gaps, and boundaries and dirt, and can spread aside to make room. A co-reactant can also change it, as by hydrolysing a silane's remaining ligands. So these numbers don't say whether a real film grows. No barrier in a layer has been checked against a measurement. Forty cases on layers were searched again, from another seed and with twice the effort. In r²SCAN+rVV10, 76 bound states moved by 0.06 eV on average (5% of the binding), and three were lower by 0.2 to 0.9 eV. 126 reactions' tops moved by 0.15 eV (13% of their mean distance from the gas's level): 12 were lower by 0.2 to 1.3 eV, and 14 higher by 0.2 to 1.0. So the fastest rate at 250 °C moved over a hundredfold on 17 of 75 faces. Both searches share their potentials and their rules for sites, and can miss the same path. These are calculated steps on ideal slabs, and no forecast of whether or where a film grows, even where the methods agree. A rule that we built on such steps called 22 of 50 published cases of selective deposition rightly (44%), where always saying “no selectivity” gets 25."], "members": [{"member": "amorphous SiO₂ with 4.1 OH per nm²", "r²SCAN+rVV10": -0.62, "rev-vdW-DF2": -0.54, "optB88-vdW": -0.85, "HSE06-D3(BJ)": -0.68, "ωB97M-V": -0.75}, {"member": "bare Ru(0001)", "r²SCAN+rVV10": -0.72, "rev-vdW-DF2": -0.59, "optB88-vdW": -0.83}]}, {"quantity": "the energy of the fastest reaction's top on the full layer, from the reactants, in eV", "methods_and_checks": ["Plane-wave PAW DFT on slabs in the DFT code. Learned potentials proposed the structures, r²SCAN+rVV10 converged them, and any other method is a single point on those. Energies have no zero-point terms. Each member has the fastest of its searched reactions, by transition-state theory at 250 °C and 10 Pa, so the sort can change along the series. A product can fall back until its by-product leaves, or until a further step uses it up, which is assumed to take a second. An H atom that splits off an arriving molecule on a metal is assumed not to return. The layer is one packing in a small periodic cell, on an ideal slab, and a missing molecule repeats in every cell. A real layer has a range of gaps, and boundaries and dirt, and can spread aside to make room. A co-reactant can also change it, as by hydrolysing a silane's remaining ligands. So these numbers don't say whether a real film grows. No barrier in a layer has been checked against a measurement. Forty cases on layers were searched again, from another seed and with twice the effort. In r²SCAN+rVV10, 76 bound states moved by 0.06 eV on average (5% of the binding), and three were lower by 0.2 to 0.9 eV. 126 reactions' tops moved by 0.15 eV (13% of their mean distance from the gas's level): 12 were lower by 0.2 to 1.3 eV, and 14 higher by 0.2 to 1.0. So the fastest rate at 250 °C moved over a hundredfold on 17 of 75 faces. Both searches share their potentials and their rules for sites, and can miss the same path. These are calculated steps on ideal slabs, and no forecast of whether or where a film grows, even where the methods agree. A rule that we built on such steps called 22 of 50 published cases of selective deposition rightly (44%), where always saying “no selectivity” gets 25."], "members": [{"member": "amorphous SiO₂ with 4.1 OH per nm²", "note": "O–H* + Ru(EtCp)(NC₄H₄) → O–Ru(EtCp)* + pyrrole. Somewhere on its path other bonds changed too, or an inhibitor was pushed up.", "r²SCAN+rVV10": 0.1, "rev-vdW-DF2": 0.24, "optB88-vdW": -0.07, "HSE06-D3(BJ)": 0.22, "ωB97M-V": -0.01}, {"member": "bare Ru(0001)", "note": "Ru(EtCp)(NC₄H₄) → C₁₁H₁₂NRu* + H*, by C–H scission. Its top is a constrained structure, and no saddle. Somewhere on its path inhibitors have moved across the face, with no barrier calculated for that.", "r²SCAN+rVV10": 0.03, "rev-vdW-DF2": 0.07, "optB88-vdW": -0.4}]}, {"quantity": "the whole precursor's adsorption energy on the layer with one molecule missing, in eV", "methods_and_checks": ["Plane-wave PAW DFT on slabs in the DFT code. Learned potentials proposed the structures, r²SCAN+rVV10 converged them, and any other method is a single point on those. Energies have no zero-point terms. Each member has the fastest of its searched reactions, by transition-state theory at 250 °C and 10 Pa, so the sort can change along the series. A product can fall back until its by-product leaves, or until a further step uses it up, which is assumed to take a second. An H atom that splits off an arriving molecule on a metal is assumed not to return. The layer is one packing in a small periodic cell, on an ideal slab, and a missing molecule repeats in every cell. A real layer has a range of gaps, and boundaries and dirt, and can spread aside to make room. A co-reactant can also change it, as by hydrolysing a silane's remaining ligands. So these numbers don't say whether a real film grows. No barrier in a layer has been checked against a measurement. Forty cases on layers were searched again, from another seed and with twice the effort. In r²SCAN+rVV10, 76 bound states moved by 0.06 eV on average (5% of the binding), and three were lower by 0.2 to 0.9 eV. 126 reactions' tops moved by 0.15 eV (13% of their mean distance from the gas's level): 12 were lower by 0.2 to 1.3 eV, and 14 higher by 0.2 to 1.0. So the fastest rate at 250 °C moved over a hundredfold on 17 of 75 faces. Both searches share their potentials and their rules for sites, and can miss the same path. These are calculated steps on ideal slabs, and no forecast of whether or where a film grows, even where the methods agree. A rule that we built on such steps called 22 of 50 published cases of selective deposition rightly (44%), where always saying “no selectivity” gets 25."], "members": [{"member": "amorphous SiO₂ with 4.1 OH per nm²", "r²SCAN+rVV10": -0.74, "rev-vdW-DF2": -0.64, "optB88-vdW": -0.97, "HSE06-D3(BJ)": -0.78, "ωB97M-V": -0.84}, {"member": "bare Ru(0001)", "r²SCAN+rVV10": -2.25, "rev-vdW-DF2": -2.0, "optB88-vdW": -2.24}], "agreement": {"margin": 0.1, "all methods": {"on_each_member's_sign": {"agree": 2, "disagree": 0}, "on_each_pair's_order": {"agree": 1, "disagree": 0}}, "rev-vdW-DF2 against r²SCAN+rVV10": {"on_each_member's_sign": {"agree": 2, "disagree": 0}, "on_each_pair's_order": {"agree": 1, "disagree": 0}, "mean_difference": 0.175, "mean_absolute_difference_as_percent_of_the_mean_size": 11.7, "mean_absolute_difference_in_changes_between_members_as_percent_of_their_mean_size": 9.9}, "optB88-vdW against r²SCAN+rVV10": {"on_each_member's_sign": {"agree": 2, "disagree": 0}, "on_each_pair's_order": {"agree": 1, "disagree": 0}, "mean_difference": -0.11, "mean_absolute_difference_as_percent_of_the_mean_size": 8.0, "mean_absolute_difference_in_changes_between_members_as_percent_of_their_mean_size": 15.9}}}, {"quantity": "the energy of the fastest reaction's top on the layer with one molecule missing, from the reactants, in eV", "methods_and_checks": ["Plane-wave PAW DFT on slabs in the DFT code. Learned potentials proposed the structures, r²SCAN+rVV10 converged them, and any other method is a single point on those. Energies have no zero-point terms. Each member has the fastest of its searched reactions, by transition-state theory at 250 °C and 10 Pa, so the sort can change along the series. A product can fall back until its by-product leaves, or until a further step uses it up, which is assumed to take a second. An H atom that splits off an arriving molecule on a metal is assumed not to return. The layer is one packing in a small periodic cell, on an ideal slab, and a missing molecule repeats in every cell. A real layer has a range of gaps, and boundaries and dirt, and can spread aside to make room. A co-reactant can also change it, as by hydrolysing a silane's remaining ligands. So these numbers don't say whether a real film grows. No barrier in a layer has been checked against a measurement. Forty cases on layers were searched again, from another seed and with twice the effort. In r²SCAN+rVV10, 76 bound states moved by 0.06 eV on average (5% of the binding), and three were lower by 0.2 to 0.9 eV. 126 reactions' tops moved by 0.15 eV (13% of their mean distance from the gas's level): 12 were lower by 0.2 to 1.3 eV, and 14 higher by 0.2 to 1.0. So the fastest rate at 250 °C moved over a hundredfold on 17 of 75 faces. Both searches share their potentials and their rules for sites, and can miss the same path. These are calculated steps on ideal slabs, and no forecast of whether or where a film grows, even where the methods agree. A rule that we built on such steps called 22 of 50 published cases of selective deposition rightly (44%), where always saying “no selectivity” gets 25."], "members": [{"member": "amorphous SiO₂ with 4.1 OH per nm²", "note": "O–H* + Ru(EtCp)(NC₄H₄) → O–Ru(EtCp)* + pyrrole. Its top is a constrained structure, and no saddle.", "r²SCAN+rVV10": 0.32, "rev-vdW-DF2": 0.47, "optB88-vdW": 0.05, "HSE06-D3(BJ)": 0.42, "ωB97M-V": 0.23}, {"member": "bare Ru(0001)", "note": "Ru(EtCp)(NC₄H₄) → Ru(EtCp)* + NC₄H₄*. Its top is a constrained structure, and no saddle.", "rev-vdW-DF2": -1.07, "optB88-vdW": -1.41}]}]}